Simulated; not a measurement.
{"series": "Selective deposition: each precursor on a layer of EtOH [ethanol] on bare cubic TaN(100), distorted", "what_changes": "the precursor", "about": "These values are gathered from the members' own records, and the series may have further members that aren't given here. A pair of members is compared in the methods that have both. The methods disagree on it if two put it in opposite orders, each by more than any stated margin, and it's otherwise too close to tell if one is within that margin. Signs are counted likewise. A percentage is null where the mean size is within the margin. Agreement between methods doesn't show that they're right.", "quantities": [{"quantity": "the whole precursor's adsorption energy on the full layer, in eV", "methods_and_checks": ["Plane-wave PAW DFT on slabs in the DFT code. Learned potentials proposed the structures, r²SCAN+rVV10 converged them, and any other method is a single point on those. Energies have no zero-point terms. Each member has the fastest of its searched reactions, by transition-state theory at 250 °C and 10 Pa, so the sort can change along the series. A product can fall back until its by-product leaves, or until a further step uses it up, which is assumed to take a second. An H atom that splits off an arriving molecule on a metal is assumed not to return. The layer is one packing in a small periodic cell, on an ideal slab, and a missing molecule repeats in every cell. A real layer has a range of gaps, and boundaries and dirt, and can spread aside to make room. A co-reactant can also change it, as by hydrolysing a silane's remaining ligands. So these numbers don't say whether a real film grows. No barrier in a layer has been checked against a measurement. Forty cases on layers were searched again, from another seed and with twice the effort. In r²SCAN+rVV10, 76 bound states moved by 0.06 eV on average (5% of the binding), and three were lower by 0.2 to 0.9 eV. 126 reactions' tops moved by 0.15 eV (13% of their mean distance from the gas's level): 12 were lower by 0.2 to 1.3 eV, and 14 higher by 0.2 to 1.0. So the fastest rate at 250 °C moved over a hundredfold on 17 of 75 faces. Both searches share their potentials and their rules for sites, and can miss the same path. These are calculated steps on ideal slabs, and no forecast of whether or where a film grows, even where the methods agree. A rule that we built on such steps called 22 of 50 published cases of selective deposition rightly (44%), where always saying “no selectivity” gets 25. Our TaN(100) has only three planes, which may be too few. "], "members": [{"member": "MoCl₅ [molybdenum pentachloride]", "note": "It's held by a transfer of charge, with no bond, and so this depends on its coverage.", "r²SCAN+rVV10": -1.61, "rev-vdW-DF2": -1.21, "optB88-vdW": -1.51}, {"member": "MoO₂Cl₂ [dichlorodioxomolybdenum]", "r²SCAN+rVV10": -0.66, "rev-vdW-DF2": -0.56, "optB88-vdW": -0.75}]}, {"quantity": "the energy of the fastest reaction's top on the full layer, from the reactants, in eV"}, {"quantity": "the whole precursor's adsorption energy on the layer with one molecule missing, in eV", "methods_and_checks": ["Plane-wave PAW DFT on slabs in the DFT code. Learned potentials proposed the structures, r²SCAN+rVV10 converged them, and any other method is a single point on those. Energies have no zero-point terms. Each member has the fastest of its searched reactions, by transition-state theory at 250 °C and 10 Pa, so the sort can change along the series. A product can fall back until its by-product leaves, or until a further step uses it up, which is assumed to take a second. An H atom that splits off an arriving molecule on a metal is assumed not to return. The layer is one packing in a small periodic cell, on an ideal slab, and a missing molecule repeats in every cell. A real layer has a range of gaps, and boundaries and dirt, and can spread aside to make room. A co-reactant can also change it, as by hydrolysing a silane's remaining ligands. So these numbers don't say whether a real film grows. No barrier in a layer has been checked against a measurement. Forty cases on layers were searched again, from another seed and with twice the effort. In r²SCAN+rVV10, 76 bound states moved by 0.06 eV on average (5% of the binding), and three were lower by 0.2 to 0.9 eV. 126 reactions' tops moved by 0.15 eV (13% of their mean distance from the gas's level): 12 were lower by 0.2 to 1.3 eV, and 14 higher by 0.2 to 1.0. So the fastest rate at 250 °C moved over a hundredfold on 17 of 75 faces. Both searches share their potentials and their rules for sites, and can miss the same path. These are calculated steps on ideal slabs, and no forecast of whether or where a film grows, even where the methods agree. A rule that we built on such steps called 22 of 50 published cases of selective deposition rightly (44%), where always saying “no selectivity” gets 25. Our TaN(100) has only three planes, which may be too few. "], "members": [{"member": "MoCl₅ [molybdenum pentachloride]", "note": "It's held by a transfer of charge, with no bond, and so this depends on its coverage.", "r²SCAN+rVV10": -1.82, "rev-vdW-DF2": -1.39, "optB88-vdW": -1.68}]}, {"quantity": "the energy of the fastest reaction's top on the layer with one molecule missing, from the reactants, in eV"}]}